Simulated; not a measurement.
{"film": "amorphous In–W–Zn oxide (In:W:Zn = 3:1:2)", "defect": "an oxygen vacancy", "series": "Oxygen vacancies in amorphous In–W–Zn oxide (In:W:Zn = 3:1:2), from site to site", "method": "Plane-wave PAW DFT in our DFT code, at the one k-point (¼, ¼, ¼) and at the film's own fixed lattice. r²SCAN found the structures, with the middle of a smooth cutoff at 330 eV in the searches and then at 540 eV. HSE06, DD-PBE0 and HISS are single points at those structures, at 510 eV. DD-PBE0 has 1/ε∞ = 0.254 of exact exchange, by the film's calculated ε∞, and HISS is a double range-separated hybrid. An even number of electrons was relaxed without spin, and then tested for a lower magnetic state in r²SCAN, but in the hybrids' single points only at saddles with a narrow gap, and where W has about a fifth or more of r²SCAN's highest filled level. \"HSE06, relaxed\" is no single point, but has each structure converged again in HSE06. At each charge DFT relaxed starting structures about the site, and for a full shell that stayed there a learned potential proposed more. The lowest form at the site was taken, which needn't be the lowest in the cell. Where hops were searched, it then settled, step by step, into any lower minimum that it reaches with its electrons kept, either over less than 0.2 eV or, if that minimum is no hop away, by a way no higher than its lowest hop. Values are for the settled form unless they say otherwise. No search was made for single electrons on one or two W ions, which r²SCAN may not hold. A vacancy lies at that O site of the perfect film which is left over when all O are matched to those by the least movement, so it can move while trapped electrons stay on some of the same metals. An ionised one often settles at another site, and its main level then includes that move. Annealing, which wasn't done, would let an ionised one find lower sites and the glass close up further about it, and so raise its levels. Where no other start held two electrons, some moved metals or an O by 1 to 3 Å to make room for them, and how fast such a form arises is unknown. A hop moves an O or H by over 1.5 Å to another site, or changes what an H is bonded to. It keeps any trapped electrons at every minimum and saddle on its way, and in r²SCAN has a barrier back of at least 0.15 eV. Its barrier is r²SCAN's highest saddle over the start, with no zero-point energy or correction for images. Where it has several, those within 0.1 eV of that one were tested too, and some lower ones, as where its prefactor is large. Its rate adds the waiting time over any of them that lengthens the wait by a quarter or more in some method. An untested one may still be the slowest. A rate is along that one way, and counts no time in any minimum but the start. A hop's end may fall further. A single hop may be undone, so these aren't the activation energies of diffusion. Climbing-image nudged elastic bands (NEBs) ran towards the likeliest neighbouring minima. A saddle was sought at each hump, and any that converged was relaxed down both sides, until saddles, or NEBs with no hump, joined the two ends, or a few rounds had run. The lowest hops found are given, with each sort of end in turn. Rates are from harmonic transition-state theory with quantum modes and no thermal expansion, times Skodje and Truhlar's tunnelling factor for a parabolic barrier. A prefactor is one saddle's rate divided by exp(−barrier/kT), so it includes the zero-point energy, which the barrier leaves out. Every method's rate has r²SCAN's prefactor, in which any other mode within 15 cm⁻¹ of zero counts as 15. The modes are the whole cell's, at the lower cutoff. Structures and charges are r²SCAN's. A metal counts as bonded to O and to H within 2.65 and 2.45 Å for In, 2.55 and 2.25 Å for W and 2.5 and 2.25 Å for Zn. A bond to O is broken or made if it passes that by 0.15 Å on both sides. Coordinates are in Å from the O, the vacant site, the H or the middle of two H.", "film's_making": "The film is modelled by 6 cubic and periodic cells of 155 atoms, with no surface and no hydrogen of their own. They're fully oxidised (In at +3, W at +6, Zn at +2), so no cation dopes them, and they have no carriers. A learned potential cooled each from a melt, at 30 K/ps from 1,900 to 700 K, at no pressure. Its cations began mixed at random, and cells so small can't show whether they would separate. r²SCAN relaxed the cells to zero pressure, though a cube keeps a shear stress, mostly of 1 to 2 GPa, and aged them: it put a vacancy (neutral, and +2) or a proton at each O, or a hydride beside each metal atom, relaxed, undid that and relaxed again, and kept forms that were over 0.04 eV lower with no O–O or metal–metal bond. A wider search can still find lower ones. A sputtered or ALD film isn't made so, and its structure may differ.", "known_errors": "A random sample of defects was repeated, across some tens of amorphous oxides of In or Sn with various other cations. At the same structures, 55 r²SCAN barriers differed in VASP by 0.04 eV (root mean square; 5% of their mean). Against the RPA at the same structures, 227 barriers differed by 14% of their mean in r²SCAN, 8% in HSE06, 7% in DD-PBE0 and 18% in HISS (root mean squares). On average r²SCAN's were 7% lower, and HISS's 7% higher. The following tests are of the same methods in amorphous In–Ga–Zn oxides, and not in this film. At 34 sites r²SCAN's search was repeated with twice the effort and another seed. Of their 50 lowest barriers, 37 stayed within 0.05 eV. The rest moved by a median of 24%, and three several-fold, mostly as the defect began in another form. At the full cutoff and with opposite finite differences, 12 hops' r²SCAN prefactors moved by 0.08 of a decade (root mean square; 20%), but the harmonic approximation itself wasn't tested. Converged again in cells eight times as large, in r²SCAN at the lower cutoff, 61 barriers moved by 0.10 eV (root mean square; 12% of their mean), and most where the defect rearranges the film widely. Nine more had saddles whose filled level lay over r²SCAN's conduction edge or within 0.3 eV of it, and at least four of those ionised. Even with their electrons kept at the defect, the nine fell by 25% on average (17% in HSE06 at those structures), and two by over 75%. ", "lab_check": "Nothing that this method gives for defects in this film has been checked against measurements. Against six measured amorphous oxides with Sn or Mg, HSE06's gaps were on average 31% too narrow, and HISS's and DD-PBE0's 12 and 15% off (root mean squares). What follows is of the same method in oxides of In, Ga and Zn alone. We found no measured barrier or rate that is known to be this defect's, so these values are unchecked. Models of films' anneals and transistors' drift that were built on like calculations have missed their tests against measurements.", "cell": {"atoms": "In30 W10 Zn20 O95", "side_Å": 12.83, "film's_density_g/cm³": 6.67}, "site": "cell 1, site 63 (WZn2), an O that was chosen at random, apart from its cell's others", "charges": [{"charge": "+2", "start": {"vacant_O_site_in_the_perfect_film,_which_isn't_the_chosen_one": {"its_metals_(and_how_many_O_each_has)": "Zn at 1.95 Å (5 O), In at 2.16 Å (5 O), In at 2.22 Å (5 O)", "Bader_charge_e": -1.3, "electron's_potential_energy_over_the_mean_at_O_eV": 0.94}}, "search": "13 relaxations at neighbouring places, 18 NEBs and 18 saddles", "hops": [{"hop": "the vacancy moves", "saddles_on_the_way": 1, "film's_change": {"furthest_move": "O by 2.98 Å", "move_over_0.5_Å": "4 O and 1 In", "bonds_broken": "4 In–O and 3 Zn–O", "bonds_made": "6 In–O and 3 Zn–O"}, "saddle": {"its_unstable_mode_moves_most": "O", "moving_O's_metals": "Zn at 1.82 Å (3 O), In at 2.24 Å (5 O), In at 2.31 Å (6 O), Zn at 2.44 Å (5 O)", "atoms_within_3.5_Å_of_the_moving_O_xyz": "O 0.00 0.00 0.00; Zn 1.04 -0.92 1.18; In -1.94 -0.85 -0.74; In 0.83 2.04 -0.71; Zn -0.99 1.37 1.76; O -0.18 1.07 -2.39; In 1.04 -0.67 -2.40; O -2.57 0.56 0.67; O -0.68 -1.97 -2.05; O 0.85 2.43 1.40; O 2.49 0.70 -1.52; O 2.66 0.05 1.52", "imaginary_wavenumber_cm⁻¹": 108}, "end": {"metals_about_the_emptied_site": "InZn2"}, "end_over_the_start_eV": {"r²SCAN": -0.54, "HSE06": -0.37, "DD-PBE0": -0.37, "HISS": -0.14, "HSE06, relaxed": -0.36}, "barrier_eV": {"r²SCAN": 0.88, "HSE06": 0.98, "DD-PBE0": 0.98, "HISS": 1.1, "HSE06, relaxed": 1.0}, "barrier's_range_across_methods": {"eV": 0.23, "percent_of_their_mean": 23}, "zero-point_change_eV": -0.02, "rates": {"100 °C": {"prefactor_THz": 0.63, "log10_of_the_rate_per_second": {"r²SCAN": 0.0, "HSE06": -1.4, "DD-PBE0": -1.4, "HISS": -3.1, "HSE06, relaxed": -1.8}, "range_in_decades": 3.1}, "250 °C": {"prefactor_THz": 0.55, "log10_of_the_rate_per_second": {"r²SCAN": 3.3, "HSE06": 2.3, "DD-PBE0": 2.3, "HISS": 1.1, "HSE06, relaxed": 2.1}, "range_in_decades": 2.2}, "400 °C": {"prefactor_THz": 0.52, "log10_of_the_rate_per_second": {"r²SCAN": 5.2, "HSE06": 4.4, "DD-PBE0": 4.4, "HISS": 3.5, "HSE06, relaxed": 4.2}, "range_in_decades": 1.7}}}, {"hop": "the vacancy moves", "saddles_on_the_way": 1, "film's_change": {"furthest_move": "O by 2.39 Å", "move_over_0.5_Å": "2 O and 1 In", "bonds_broken": "2 In–O and 1 Zn–O", "bonds_made": "2 In–O and 2 Zn–O"}, "saddle": {"its_unstable_mode_moves_most": "O", "moving_O's_metals": "In at 2.08 Å (4 O), In at 2.10 Å (5 O), Zn at 2.31 Å (5 O), Zn at 2.34 Å (5 O)", "atoms_within_3.5_Å_of_the_moving_O_xyz": "O 0.00 0.00 0.00; In 0.11 -1.32 1.61; In -0.94 1.89 -0.03; Zn 1.97 0.30 -1.18; Zn -1.36 -0.56 -1.83; O 0.73 -1.28 -2.02; O -1.41 1.36 -1.97; O 2.02 -1.90 1.26; O -0.48 2.53 1.85; O -0.48 -0.13 3.17; O 0.33 3.30 -1.04", "imaginary_wavenumber_cm⁻¹": 125}, "end": {"metals_about_the_emptied_site": "In3Zn"}, "end_over_the_start_eV": {"r²SCAN": 0.52, "HSE06": 0.58, "DD-PBE0": 0.58, "HISS": 0.71, "HSE06, relaxed": 0.57}, "barrier_eV": {"r²SCAN": 0.94, "HSE06": 1.0, "DD-PBE0": 1.01, "HISS": 1.22, "HSE06, relaxed": 0.99}, "barrier's_range_across_methods": {"eV": 0.28, "percent_of_their_mean": 27}, "zero-point_change_eV": -0.07, "rates": {"100 °C": {"prefactor_THz": 43.0, "log10_of_the_rate_per_second": {"r²SCAN": 1.0, "HSE06": 0.1, "DD-PBE0": 0.0, "HISS": -2.8, "HSE06, relaxed": 0.2}, "range_in_decades": 3.8}, "250 °C": {"prefactor_THz": 33.0, "log10_of_the_rate_per_second": {"r²SCAN": 4.5, "HSE06": 3.9, "DD-PBE0": 3.8, "HISS": 1.8, "HSE06, relaxed": 3.9}, "range_in_decades": 2.7}, "400 °C": {"prefactor_THz": 30.0, "log10_of_the_rate_per_second": {"r²SCAN": 6.5, "HSE06": 6.0, "DD-PBE0": 5.9, "HISS": 4.3, "HSE06, relaxed": 6.0}, "range_in_decades": 2.1}}}, {"hop": "the vacancy moves", "saddles_on_the_way": 2, "film's_change": {"furthest_move": "O by 3.56 Å", "move_over_0.5_Å": "6 O and 1 Zn", "bonds_broken": "3 In–O and 2 Zn–O", "bonds_made": "4 In–O and 4 Zn–O"}, "saddle": {"its_unstable_mode_moves_most": "O", "moving_O's_metals": "Zn at 1.88 Å (4 O), In at 2.08 Å (5 O), Zn at 2.08 Å (4 O)", "atoms_within_3.5_Å_of_the_moving_O_xyz": "O 0.00 0.00 0.00; Zn 1.80 0.19 -0.51; In -1.44 1.27 0.79; Zn -1.46 -1.32 -0.67; O -2.00 -0.84 1.22; O 0.06 -2.24 -1.46; O 1.43 1.00 -2.25; In -0.46 -1.70 2.35; O -0.80 2.80 -0.53; O -0.65 1.98 2.55; In -0.22 2.21 -2.44; O 1.46 -2.27 1.92", "imaginary_wavenumber_cm⁻¹": 88}, "end": {"metals_about_the_emptied_site": "In2Zn"}, "end_over_the_start_eV": {"r²SCAN": -0.42, "HSE06": -0.23, "DD-PBE0": -0.22, "HISS": -0.04, "HSE06, relaxed": -0.22}, "barrier_eV": {"r²SCAN": 1.0, "HSE06": 1.19, "DD-PBE0": 1.2, "HISS": 1.48}, "barrier's_range_across_methods": {"eV": 0.48, "percent_of_their_mean": 39}, "zero-point_change_eV": -0.1, "rates": {"100 °C": {"prefactor_THz": 280.0, "log10_of_the_rate_per_second": {"r²SCAN": 1.0, "HSE06": -1.6, "DD-PBE0": -1.8, "HISS": -5.5}, "range_in_decades": 6.4}, "250 °C": {"prefactor_THz": 190.0, "log10_of_the_rate_per_second": {"r²SCAN": 4.7, "HSE06": 2.8, "DD-PBE0": 2.7, "HISS": 0.1}, "range_in_decades": 4.6}, "400 °C": {"prefactor_THz": 160.0, "log10_of_the_rate_per_second": {"r²SCAN": 6.7, "HSE06": 5.3, "DD-PBE0": 5.2, "HISS": 3.2}, "range_in_decades": 3.6}}, "notes": ["At the saddle, relaxing in HSE06 led to another structure, with a move of 0.6 Å, so that has no value."]}]}, {"charge": "0", "start": {"vacant_O_site_in_the_perfect_film,_which_isn't_the_chosen_one": {"its_metals_(and_how_many_O_each_has)": "W at 1.77 Å (5 O), In at 2.13 Å (5 O)", "Bader_charge_e": -1.11, "electron's_potential_energy_over_the_mean_at_O_eV": -1.45}, "trapped_electrons": {"in_a_bond_or_lone_pair_whose_level_is_mixed_with_r²SCAN's_highest_valence_state,_or_lies_under_it": "In with 4 O (and gains 0.42 e), W with 4 O (and gains 0.69 e)", "closest_of_those_metals": "In–W at 2.97 Å, against 3.62 in the perfect film"}}, "search": "20 relaxations at neighbouring places, 23 NEBs and 26 saddles", "ionising": "It can give electrons to the conduction band. In r²SCAN the lowest such way found has its top 0.43 eV over the start. That is only an upper bound, and has no rate, since the band lies well over its true edge at this k-point. That way is lower than any hop that was found at this charge, so in r²SCAN it would probably ionise first.", "hops": [{"hop": "the vacancy moves", "saddles_on_the_way": 1, "film's_change": {"furthest_move": "O by 1.57 Å", "move_over_0.5_Å": "1 O and 1 Zn", "bonds_broken": "2 Zn–O", "bonds_made": "1 In–O and 1 Zn–O"}, "saddle": {"its_unstable_mode_moves_most": "O", "moving_O's_metals": "W at 1.80 Å (4 O), Zn at 2.26 Å (4 O), In at 2.34 Å (6 O)", "atoms_within_3.5_Å_of_the_moving_O_xyz": "O 0.00 0.00 0.00; W -1.58 -0.86 0.00; Zn 1.05 0.03 -2.00; In 1.05 -0.95 1.86; O 1.94 1.58 -1.27; O -2.50 0.21 1.29; O -1.59 -1.77 -1.55; O 1.31 -1.85 -1.83; Zn -1.33 1.25 2.41; Zn -1.89 1.65 -1.72; O 0.46 0.75 2.97; O 2.85 0.21 1.47; O 2.28 -2.36 0.93", "imaginary_wavenumber_cm⁻¹": 106}, "end": {"trapped_electrons": {"of_the_highest_filled_level": "W with 4 O has 34% (and gains 0.68 e), Zn with 3 O has 20% (and gains 0.35 e)", "closest_of_those_metals": "W–Zn at 2.78 Å, against 3.38 in the perfect film"}, "metals_about_the_emptied_site": "WZn2"}, "end_over_the_start_eV": {"r²SCAN": 0.45, "HSE06": 0.47, "DD-PBE0": 0.48, "HISS": 0.5, "HSE06, relaxed": 0.48}, "barrier_eV": {"r²SCAN": 0.63, "HSE06": 0.64, "DD-PBE0": 0.65, "HISS": 0.69, "HSE06, relaxed": 0.65}, "barrier's_range_across_methods": {"eV": 0.06, "percent_of_their_mean": 9}, "zero-point_change_eV": -0.03, "rates": {"100 °C": {"prefactor_THz": 14.0, "log10_of_the_rate_per_second": {"r²SCAN": 4.7, "HSE06": 4.5, "DD-PBE0": 4.4, "HISS": 3.9, "HSE06, relaxed": 4.3}, "range_in_decades": 0.8}, "250 °C": {"prefactor_THz": 13.0, "log10_of_the_rate_per_second": {"r²SCAN": 7.1, "HSE06": 6.9, "DD-PBE0": 6.8, "HISS": 6.5, "HSE06, relaxed": 6.8}, "range_in_decades": 0.6}, "400 °C": {"prefactor_THz": 13.0, "log10_of_the_rate_per_second": {"r²SCAN": 8.4, "HSE06": 8.3, "DD-PBE0": 8.2, "HISS": 8.0, "HSE06, relaxed": 8.2}, "range_in_decades": 0.4}}}], "notes": ["The search went on past any minimum in which its electrons stayed on the same two metals, or in the same lone pair of a Sn, Sb or Ge, and counted that as its own site."]}], "note_on_the_runs": "A run of rough relaxations has up to four, with the time of all and the steps of the longest.", "run_times": ["rough r²SCAN relaxations of a search, in our DFT code, 11 runs (154 atoms): 57 to 2,273 s each on 4 vCPUs (AMD EPYC, Intel Xeon).", "rough r²SCAN bands, with their saddles and descents, in our DFT code, 41 runs (154 atoms): 372 to 4,588 s each on 4 vCPUs (AMD EPYC, Intel Xeon).", "r²SCAN saddle search and single point, in our DFT code, 5 runs (154 atoms): 570 to 1,005 s each on 8 vCPUs (AMD EPYC, Intel Xeon).", "single points in HSE06, DD-PBE0, HISS, with the search for lower states, in our DFT code, 3 runs (154 atoms): 47 to 61 s each on one H100.", "HSE06 saddle search and single point, in our DFT code, 3 runs (154 atoms): 852 to 2,600 s each on 16 vCPUs (AMD EPYC, Intel Xeon).", "r²SCAN relaxation and single point, in our DFT code, 4 runs (154 atoms): 265 to 973 s each on 8 vCPUs (AMD EPYC, Intel Xeon).", "single points in HSE06, DD-PBE0, HISS, with the search for lower states, in our DFT code, 3 runs (154 atoms): 707 to 2,155 s each on 16 vCPUs (AMD EPYC, Intel Xeon).", "HSE06 relaxation and single point, in our DFT code, 2 runs (154 atoms): 21 to 25 s each on one H100.", "the whole cell's rough r²SCAN force constants, by finite differences, in our DFT code, 6 runs (154 atoms): 150 to 190 s each on one H100.", "HSE06 saddle search and single point, in our DFT code (154 atoms): 47 s on one H100.", "HSE06 relaxation and single point, in our DFT code, 2 runs (154 atoms): 461 to 566 s each on 16 vCPUs (AMD EPYC).", "single points in HSE06, DD-PBE0, HISS, with the search for lower states, in our DFT code, 2 runs (154 atoms): 4,793 to 5,038 s each on 32 vCPUs (Intel Xeon)."]}